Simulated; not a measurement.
{"subject": "Diffusion of B as an interstitial along the coincidence interface of C54 TiSi2(001) with Si-terminated 3C-SiC(111)", "series": ["Interstitials diffusing along the coincidence interface of C54 TiSi2(001) with Si-terminated 3C-SiC(111), in which the moving element changes", "Diffusion of B as an interstitial along interfaces of TiSi2 (C54), in which the liner or cap changes"], "method": "Plane-wave PAW r²SCAN, at a cutoff of 390 eV, with no spin–orbit coupling, zero-point energy, tunnelling or entropy. The periodic cell has 119 sites and one defect, 8.2 Å from its images. Its size is fixed, as are the atoms at its second interface, 14.9 Å away through the TiSi2 and 10.3 Å on the other side. The perfect crystal's cell has 96 sites, and meshes that are about as dense. A learned potential proposed the defect's forms and the hops between them, some of several atoms at once, from 4.5 Å into the TiSi2, where heights are negative, to 1.0 Å beyond the interface. The guest wasn't tried on the sites of the SiC or inside that, where it may lie lower. An optimiser of ours then relaxed on r²SCAN's forces the forms that might be lowest, and the forms and saddles of the lowest routes, aiming at 0.03 eV/Å, on 6 k-points and with a Gaussian smearing of 0.25 eV. Those runs had no spin. Hops in which atoms pass from site to site in a ring round the cell, or that take an antisite about half its width from the rest of the defect, were left out. Each relaxed hop was traced from end to end, in steps that move no atom by more than about 1 Å, so a short one may have no points but its ends and its top. No frequencies were calculated. Each energy is a single point on 39 k-points, with a search for lower electronic states, extrapolated from a smearing of 0.15 eV. There the program solves a few k-points and interpolates to the rest, and the search's trials take a coarser mesh. The other methods are such single points on r²SCAN's deciding structures, on 39 k-points, scaled to their own volume of TiSi2: PBEsol (390 eV, lengths × 0.996) and RPBE (390 eV, lengths × 1.0114). Lengths, charges and moments are r²SCAN's. A route is a chain of hops that carries B on without end, at least partly along the named direction, and its migration barrier is its highest point over that defect's lowest form. Each migration barrier counts from the lowest state in its own cell, so where the interface binds the mover it can have a higher one than the crystal and still carry more.", "known_errors": "In random cases without a gap, a second search, twice as hard and on another potential, changed the easiest direction's value by 0.03 eV on average (2% of the mean value), and by over 0.1 eV in 4 of 32, and the other direction's by 0.02 eV on average (1% of the mean value), and by over 0.1 eV in 3 of 32. In tests, mostly of metals' grain boundaries, a new search in a cell of about twice the area changed the easiest direction's value by 0.15 eV on average (8% of the mean value), and by over 0.1 eV in 7 of 12, and the other direction's by 0.13 eV on average (6% of the mean value), and by over 0.1 eV in 3 of 11. One ordered boundary or interface at 0 K isn't a real one, which is more disordered and has many routes.", "lab_check": "This sort missed its lab check, of activation energies along wires' interfaces. Differences between liners or caps were off by 0.39 eV, or 128% of their measured size. Real liners and caps are often amorphous, and ours are crystals.", "clean_interface": {"method": "r²SCAN", "surface_cells_of_wire_and_partner": [3, 7], "angle_between_their_shortest_lattice_vectors_deg": 10.7, "wire_strain_percent": 0, "partner_principal_strains_percent": [1.6, 1.0], "wire_thickness_A": 14.9, "partner_thickness_A": 10.3, "wire_atoms_in_a_full_layer": 9, "wire_atoms_added_at_the_interface": 0, "wires_outer_layers": [{"atoms": 9, "spacing_from_the_partners_first_layer_A": 2.26}], "pairs_across_the_interface": {"Si-C": {"shortest_A": 3.11}, "Si-Si": {"shortest_A": 2.36, "within_2.66_A": {"pairs_per_nm2": 10.2, "mean_A": 2.51}}, "Ti-C": {"shortest_A": 2.49, "within_2.83_A": {"pairs_per_nm2": 3.4, "mean_A": 2.57}}, "Ti-Si": {"shortest_A": 2.61, "within_3.25_A": {"pairs_per_nm2": 15.3, "mean_A": 2.81}}}, "work_of_separation_J_m2": 2.83, "parted_face": "The faces keep the interface's own arrangement or number of atoms, so they aren't both perfect.", "work_of_adhesion_against_a_perfect_face_J_m2": 2.8, "work_of_parting_one_layer_within_the_wire_J_m2": 2.85, "found_by": "learned potentials' searches over translations and the number of the wire's formula units, with the lowest forms relaxed in r²SCAN. The orientation and termination were chosen, and the interface was kept sharp.", "antisites": "The clean interface already has Ti on a site of the crystal's Si (0.8 Å from the plane) and Si on a site of the crystal's Ti (1.4 Å from the plane). Sites here are named by their atoms in the clean cell. So a guest or vacancy in such an atom's place is really on the other sublattice, and its binding includes that antisite's removal, while the other element in its place restores the crystal's order."}, "in_the_perfect_crystal": [{"defect": "B as an interstitial", "searched": {"PET-MAD": {"starts": 29, "forms": 2, "paths": 24}, "r²SCAN": {"forms": 1, "paths": 1}}, "forms": [{"form": "A", "B": {"neighbours_A": {"Si": [2.0, 2.0, 2.03, 2.03]}, "next_atom_beyond_those_A": 2.49, "Voronoi_volume_A3": 9.4, "Bader_charge_e": -2.35}, "over_the_lowest_form_eV": {"r²SCAN": 0.0}}], "main_hops": [{"hop": 1, "between_forms": ["A", "A"], "atoms_that_move_A": [["B", 2.4]], "B_at_the_top": {"neighbours_A": {"Si": [1.93, 2.02, 2.3], "Ti": [2.21]}, "next_atom_beyond_those_A": 2.56, "Voronoi_volume_A3": 11.2}, "top_over_its_two_ends_eV": {"r²SCAN": [1.71, 1.71]}, "top_over_the_lowest_form_eV": {"r²SCAN": 1.71}}], "lowest_route_in_any_direction": {"hops_in_a_repeat": 2, "repeat_A": 4.75, "highest_hop": 1, "migration_barrier_eV": {"r²SCAN": 1.71, "PBEsol": 1.75, "RPBE": 1.6}}}], "at_the_interface": [{"defect": "B as an interstitial", "searched": {"PET-MAD": {"starts": 224, "forms": 59, "paths": 209}, "r²SCAN": {"forms": 10, "paths": 8, "further_tops_looked_at": 3}}, "forms": [{"form": "A", "B": {"height_A": -4.31, "neighbours_A": {"Si": [1.99, 2.0, 2.0, 2.03]}, "next_atom_beyond_those_A": 2.43, "Voronoi_volume_A3": 9.2, "Bader_charge_e": -2.48}, "over_the_lowest_form_eV": {"r²SCAN": 0.0}}, {"form": "B", "B": {"height_A": -1.93, "neighbours_A": {"Si": [1.95, 1.99, 2.05, 2.25, 2.4], "Ti": [2.37, 2.39]}, "next_atom_beyond_those_A": 3.17, "Voronoi_volume_A3": 9.9, "Bader_charge_e": -2.12}, "atoms_between_sites": ["B", "Si"], "host_atoms_well_off_their_sites": 1, "over_the_lowest_form_eV": {"r²SCAN": 0.32}}, {"form": "C", "B": {"height_A": -2.6, "neighbours_A": {"Si": [1.92, 1.95, 2.07, 2.13], "Ti": [2.4, 2.4, 2.48]}, "next_atom_beyond_those_A": 2.84, "Voronoi_volume_A3": 9.3, "Bader_charge_e": -2.39}, "over_the_lowest_form_eV": {"r²SCAN": 0.54}}, {"form": "D", "B": {"height_A": -2.22, "neighbours_A": {"Si": [1.95, 2.01, 2.02, 2.02]}, "next_atom_beyond_those_A": 2.46, "Voronoi_volume_A3": 9.2}, "over_the_lowest_form_eV": {"r²SCAN": 0.58}}, {"form": "E", "B": {"height_A": -2.07, "neighbours_A": {"Si": [1.98, 2.05, 2.1, 2.15, 2.29], "Ti": [2.49]}, "next_atom_beyond_those_A": 2.67, "Voronoi_volume_A3": 9.9, "Bader_charge_e": -2.1}, "over_the_lowest_form_eV": {"r²SCAN": 0.62}}, {"form": "F", "B": {"height_A": -2.23, "neighbours_A": {"Si": [1.99, 2.02, 2.05, 2.06], "Ti": [2.4, 2.5, 2.51]}, "next_atom_beyond_those_A": 2.93, "Voronoi_volume_A3": 9.6}, "over_the_lowest_form_eV": {"r²SCAN": 0.73}}], "main_hops": [{"hop": 1, "between_forms": ["C", "B"], "atoms_that_move_A": [["B", 1.85]], "B_at_the_top": {"height_A": -1.96, "neighbours_A": {"Si": [1.97, 1.98, 1.99]}, "next_atom_beyond_those_A": 2.28, "Voronoi_volume_A3": 10.2, "Bader_charge_e": -2.01}, "top_over_its_two_ends_eV": {"r²SCAN": [0.8, 1.02]}, "top_over_the_lowest_form_eV": {"r²SCAN": 1.34}}, {"hop": 2, "between_forms": ["D", "F"], "atoms_that_move_A": [["B", 2.22]], "B_at_the_top": {"height_A": -1.76, "neighbours_A": {"Si": [1.96, 1.97, 2.09]}, "next_atom_beyond_those_A": 2.33, "Voronoi_volume_A3": 10.9}, "top_over_its_two_ends_eV": {"r²SCAN": [0.96, 0.81]}, "top_over_the_lowest_form_eV": {"r²SCAN": 1.54}}, {"hop": 3, "between_forms": ["E", "B"], "atoms_that_move_A": [["B", 2.13]], "B_at_the_top": {"height_A": -1.85, "neighbours_A": {"Si": [1.89, 1.91, 1.99]}, "next_atom_beyond_those_A": 2.43, "Voronoi_volume_A3": 11.4, "Bader_charge_e": -2.01}, "top_over_its_two_ends_eV": {"r²SCAN": [1.0, 1.3]}, "top_over_the_lowest_form_eV": {"r²SCAN": 1.62}}, {"hop": 4, "between_forms": ["D", "C"], "atoms_that_move_A": [["B", 2.3]], "B_at_the_top": {"height_A": -2.92, "neighbours_A": {"Si": [1.96, 2.05, 2.13], "Ti": [2.22, 2.38]}, "next_atom_beyond_those_A": 2.66, "Voronoi_volume_A3": 10.9, "Bader_charge_e": -1.62}, "top_over_its_two_ends_eV": {"r²SCAN": [1.19, 1.24]}, "top_over_the_lowest_form_eV": {"r²SCAN": 1.78}}], "lowest_route_along_[110]": {"hops_in_a_repeat": 8, "repeat_A": {"[110]": 7.16, "the normal to [110]": 4.13}, "highest_hop": 4, "migration_barrier_eV": {"r²SCAN": 1.78, "PBEsol": 1.78, "RPBE": 1.68}}, "lowest_route_along_the_normal_to_[110]": {"hops_in_a_repeat": 8, "repeat_A": {"[110]": 7.16, "the normal to [110]": 4.13}, "highest_hop": 4, "migration_barrier_eV": {"r²SCAN": 1.78, "PBEsol": 1.78, "RPBE": 1.68}}}], "result": {"in the perfect crystal": {"migration_barrier_eV": {"r²SCAN": 1.71, "PBEsol": 1.75, "RPBE": 1.6}}, "along [110]": {"migration_barrier_eV": {"r²SCAN": 1.78, "PBEsol": 1.78, "RPBE": 1.68}}, "along the normal to [110]": {"migration_barrier_eV": {"r²SCAN": 1.78, "PBEsol": 1.78, "RPBE": 1.68}}, "segregation_energy_eV_negative_if_bound": {"r²SCAN": -0.42, "PBEsol": -0.39, "RPBE": -0.44}, "easiest_top_over_the_lowest_state_in_the_perfect_crystal_eV": {"r²SCAN": 1.36, "PBEsol": 1.4, "RPBE": 1.24}, "easiest_direction_less_the_perfect_crystal_eV": {"r²SCAN": 0.07, "PBEsol": 0.03, "RPBE": 0.08}, "agreement": "In r²SCAN and RPBE the migration barrier is higher along the interface. In PBEsol the difference is within 0.05 eV of zero. They span 0.05 eV, or 62% of the largest.", "with_the_segregation_energy_counted": {"about": "That difference plus the segregation energy is the change in the activation energy of the flux that this defect carries, while it's dilute and in equilibrium with the perfect crystal. A strongly bound one soon fills its sites, and then gains less. Another defect may carry more.", "easiest_direction_less_the_perfect_crystal_eV": {"r²SCAN": -0.35, "PBEsol": -0.36, "RPBE": -0.36}, "agreement": "The methods agree on the sign. In r²SCAN, PBEsol and RPBE that flux has a lower activation energy along the interface. They span 0.01 eV, or 3% of the largest."}, "log10_rates": {"about": "The common logarithm of (kT/h) exp(−E/kT), per second, with that migration barrier as E. The prefactor is assumed, and entropies and correlation are left out, so it may be off by a few powers of ten. It's for a defect that is already there.", "at_100_C": {"easiest direction": {"r²SCAN": -11.2, "PBEsol": -11.2, "RPBE": -9.8, "spread": 1.4}, "perfect crystal": {"r²SCAN": -10.2, "PBEsol": -10.7, "RPBE": -8.7, "spread": 2.0}}, "at_400_C": {"easiest direction": {"r²SCAN": -0.2, "PBEsol": -0.2, "RPBE": 0.6, "spread": 0.8}, "perfect crystal": {"r²SCAN": 0.3, "PBEsol": 0.0, "RPBE": 1.2, "spread": 1.2}}}}, "structures": {"of": "B as an interstitial, at the interface, relaxed in r²SCAN", "cell_A": [[7.1153, 4.1324, 0.0], [-7.1577, 4.1324, 0.0], [-0.29, -1.2874, 25.1803]], "interface_at_z_A": 12.59, "symbols": "Ti Si Si Ti Si Si Ti Si Si Si Si Si Si Si Si Si C C C C C C C Ti Si Si Ti Si Si Ti Si Si Ti Si Si Ti Si Si Ti Si Si Ti Si Si Ti Si Si Ti Si Si Ti Si Si Ti Si Si Ti Si Si Ti Si Si Ti Si Si Ti Si Si Si Si Ti Si Ti Si Si Si Si Si Si Si Si C C C C C C C Si Si Si Si Si Si Si C C C C C C C Si Si Si Si Si Si Si C C C C C C C Si Si Ti B", "lowest_form_A": [[0.91, 5.34, 23.76], [0.93, 2.02, 23.76], [2.78, 3.62, 23.83], [-1.34, 1.06, 23.67], [5.71, 2.69, 23.83], [1.05, -0.41, 23.82], [3.35, 1.14, 23.97], [-3.17, 2.8, 23.84], [-1.38, 4.42, 23.72], [-0.02, -0.04, 21.26], [-4.13, 3.52, 21.3], [2.01, 2.32, 21.26], [-1.06, 2.91, 21.24], [-2.12, 5.86, 21.26], [4.02, 4.67, 21.3], [0.96, 5.28, 21.22], [0.28, 1.77, 21.86], [3.36, 1.15, 21.79], [2.33, 4.12, 21.94], [-0.73, 4.65, 21.86], [5.43, 3.49, 21.93], [-2.76, 2.28, 21.94], [-5.85, 2.92, 21.94], [0.05, 4.48, 0.61], [2.38, 3.06, 0.88], [2.47, 5.95, 0.75], [4.73, 4.5, 0.73], [-0.0, 7.22, 0.78], [0.11, 1.75, 0.76], [-4.62, 4.46, 0.73], [-2.34, 2.99, 0.73], [-2.28, 5.9, 0.89], [2.41, 4.51, 2.92], [2.46, 1.71, 2.91], [4.78, 3.13, 2.9], [0.07, 0.34, 2.89], [0.09, 5.86, 2.84], [-4.76, 3.09, 2.9], [-2.33, 4.44, 2.9], [-2.28, 1.73, 2.9], [0.0, 3.1, 2.84], [1.23, 2.42, 4.99], [-3.56, 5.14, 5.03], [3.61, 3.8, 5.03], [-1.16, 6.5, 4.97], [1.17, 5.16, 5.05], [-5.9, 3.76, 5.01], [-3.52, 2.42, 5.03], [-1.13, 1.04, 4.97], [-1.1, 3.81, 5.03], [3.61, 2.41, 7.19], [-3.5, 3.8, 7.18], [-1.22, 5.15, 7.18], [1.15, 6.58, 7.25], [1.25, 3.8, 7.15], [3.53, 5.17, 7.13], [-1.13, 2.37, 7.15], [5.81, 3.78, 6.93], [1.39, 1.01, 7.02], [-4.8, 4.45, 9.4], [-2.37, 3.05, 9.25], [-2.33, 5.92, 9.39], [0.06, 4.47, 9.31], [2.37, 3.07, 9.35], [2.49, 5.81, 9.32], [4.85, 4.48, 9.18], [-0.11, 7.1, 9.67], [0.11, 1.93, 9.44], [-4.45, 2.94, 11.52], [-2.44, 1.62, 11.34], [2.37, 4.41, 11.62], [3.04, 1.96, 11.42], [5.36, 3.3, 11.76], [0.05, 5.6, 11.6], [-4.1, 3.5, 13.78], [-1.02, 2.96, 13.75], [-2.1, 5.76, 13.74], [2.05, 2.3, 13.68], [0.94, 5.33, 13.82], [0.07, -0.02, 13.74], [4.09, 4.74, 13.69], [-3.8, 5.27, 14.43], [-0.7, 4.68, 14.47], [5.43, 3.48, 14.24], [2.36, 4.12, 14.27], [-5.8, 2.93, 14.44], [0.34, 1.75, 14.35], [-2.71, 2.34, 14.39], [-2.74, 2.32, 16.27], [0.33, 1.74, 16.25], [-0.72, 4.68, 16.31], [-3.79, 5.27, 16.29], [2.35, 4.1, 16.22], [-5.81, 2.92, 16.3], [5.41, 3.5, 16.2], [-2.43, 4.09, 16.9], [0.66, 3.5, 16.87], [-0.4, 6.47, 16.88], [3.71, 2.93, 16.84], [-4.44, 1.72, 16.87], [1.68, 0.56, 16.9], [-1.38, 1.13, 16.85], [-1.39, 1.13, 18.75], [1.68, 0.56, 18.78], [0.64, 3.5, 18.75], [-2.44, 4.09, 18.78], [3.7, 2.92, 18.75], [-4.44, 1.72, 18.76], [-0.41, 6.47, 18.76], [-1.07, 2.9, 19.36], [2.0, 2.34, 19.37], [0.97, 5.28, 19.36], [-2.09, 5.87, 19.37], [4.04, 4.68, 19.4], [-4.13, 3.48, 19.4], [-0.02, -0.03, 19.38], [0.01, 3.16, 11.53], [0.62, 0.42, 11.4], [-2.29, 4.35, 11.4], [-0.04, 8.58, 8.28]], "top_of_the_easiest_route_A": [[0.91, 5.34, 23.76], [0.93, 2.02, 23.76], [2.78, 3.62, 23.83], [-1.34, 1.06, 23.67], [5.71, 2.69, 23.83], [1.05, -0.41, 23.82], [3.35, 1.14, 23.97], [-3.17, 2.8, 23.84], [-1.38, 4.42, 23.72], [-0.02, -0.04, 21.26], [-4.13, 3.52, 21.3], [2.01, 2.32, 21.26], [-1.06, 2.91, 21.24], [-2.12, 5.86, 21.26], [4.02, 4.67, 21.3], [0.96, 5.28, 21.22], [0.28, 1.77, 21.86], [3.36, 1.15, 21.79], [2.33, 4.12, 21.94], [-0.73, 4.65, 21.86], [5.43, 3.49, 21.93], [-2.76, 2.28, 21.94], [-5.85, 2.92, 21.94], [0.08, 4.5, 0.62], [2.4, 3.08, 0.88], [2.5, 5.97, 0.75], [4.76, 4.52, 0.73], [0.02, 7.24, 0.79], [0.14, 1.76, 0.76], [-4.6, 4.47, 0.73], [-2.31, 3.01, 0.73], [-2.25, 5.92, 0.88], [2.48, 4.53, 2.91], [2.51, 1.73, 2.9], [4.85, 3.14, 2.9], [0.13, 0.37, 2.91], [0.14, 5.88, 2.86], [-4.7, 3.11, 2.9], [-2.27, 4.46, 2.89], [-2.2, 1.75, 2.9], [0.07, 3.12, 2.84], [1.31, 2.44, 5.0], [-3.46, 5.22, 5.01], [3.71, 3.81, 5.04], [-1.08, 6.59, 5.0], [1.26, 5.18, 5.04], [-5.79, 3.84, 5.04], [-3.44, 2.43, 5.01], [-1.09, 1.05, 5.03], [-1.05, 3.81, 4.99], [3.74, 2.42, 7.23], [-3.68, 3.86, 7.01], [-0.87, 5.19, 6.99], [1.28, 6.58, 7.23], [1.42, 3.79, 7.12], [3.65, 5.15, 7.12], [-1.11, 2.46, 7.16], [6.12, 3.86, 7.15], [1.24, 1.05, 7.16], [-4.67, 4.52, 9.42], [-2.15, 4.3, 8.7], [-2.39, 6.35, 9.66], [0.31, 4.6, 9.26], [2.44, 3.13, 9.39], [2.64, 5.91, 9.29], [4.91, 4.63, 9.25], [-0.01, 7.27, 9.42], [0.2, 1.94, 9.2], [-4.42, 3.02, 11.54], [-2.38, 1.7, 11.49], [2.4, 4.49, 11.63], [3.02, 1.98, 11.5], [5.4, 3.38, 11.85], [0.09, 5.71, 11.51], [-4.16, 3.49, 13.81], [-1.09, 2.94, 13.68], [-2.15, 5.74, 13.73], [2.02, 2.29, 13.7], [0.89, 5.32, 13.78], [0.01, -0.05, 13.73], [4.04, 4.74, 13.75], [-3.83, 5.25, 14.44], [-0.75, 4.66, 14.43], [5.38, 3.46, 14.27], [2.31, 4.11, 14.28], [-5.85, 2.91, 14.44], [0.29, 1.74, 14.3], [-2.76, 2.34, 14.42], [-2.77, 2.32, 16.28], [0.29, 1.73, 16.23], [-0.76, 4.67, 16.28], [-3.82, 5.27, 16.29], [2.31, 4.1, 16.22], [-5.85, 2.91, 16.29], [5.38, 3.49, 16.21], [-2.45, 4.09, 16.9], [0.62, 3.5, 16.86], [-0.43, 6.45, 16.88], [3.68, 2.92, 16.85], [-4.47, 1.72, 16.88], [1.64, 0.55, 16.89], [-1.4, 1.12, 16.85], [-1.4, 1.13, 18.75], [1.66, 0.55, 18.78], [0.62, 3.49, 18.74], [-2.45, 4.09, 18.78], [3.69, 2.92, 18.75], [-4.46, 1.72, 18.76], [-0.42, 6.46, 18.76], [-1.09, 2.9, 19.36], [1.98, 2.34, 19.37], [0.95, 5.27, 19.36], [-2.1, 5.87, 19.37], [4.02, 4.67, 19.4], [-4.14, 3.48, 19.39], [-0.04, -0.04, 19.38], [0.13, 3.22, 11.39], [0.48, 0.6, 11.19], [-2.21, 4.38, 11.26], [-2.56, 2.64, 9.67]]}, "run_times": ["search for forms and paths on the learned potential PET-MAD (120 atoms): 1,028 s on 16 vCPUs (AMD EPYC).", "r²SCAN relaxations of forms, paths and saddles in the DFT code, 7 runs (120 atoms): 8 to 82 s each on one H100.", "force constants on the learned potential PET-MAD, from which DFT's optimiser starts, 5 runs (120 atoms): 34 to 166 s each on 8 vCPUs (AMD EPYC, Intel Xeon).", "search for forms and paths on the learned potential PET-MAD, 8 runs (97 to 120 atoms): 2 to 692 s each on 8 vCPUs (AMD EPYC, Intel Xeon).", "r²SCAN single point, with a search for lower electronic states, in the DFT code, 14 runs (96 to 120 atoms): 285 to 675 s each on 8 vCPUs (AMD EPYC, AMD EPYC 9755).", "PBEsol stresses of the perfect crystal, for its lattice, in the DFT code (6 atoms): 76 s on 16 vCPUs (AMD EPYC).", "PBEsol single point, with a search for lower electronic states, in the DFT code, 6 runs (96 to 120 atoms): 183 to 324 s each on 8 vCPUs (AMD EPYC, AMD EPYC 9755).", "RPBE stresses of the perfect crystal, for its lattice, in the DFT code (6 atoms): 59 s on 16 vCPUs (AMD EPYC).", "RPBE single point, with a search for lower electronic states, in the DFT code, 6 runs (96 to 120 atoms): 162 to 276 s each on 8 vCPUs (AMD EPYC, AMD EPYC 9755).", "r²SCAN relaxations of forms, paths and saddles in the DFT code, 2 runs (97 atoms): 199 to 408 s each on 8 vCPUs (AMD EPYC 9755)."]}